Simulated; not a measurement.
{"series": "Ideal strengths of litharge SnO", "what_changes": "the load", "about": "These values are gathered from the members' own records, and the series may have further members that aren't given here. A pair of members is compared in the methods that have both. The methods disagree on it if two put it in opposite orders, each by more than any stated margin, and it's otherwise too close to tell if one is within that margin. Signs are counted likewise. A percentage is null where the mean size is within the margin. Agreement between methods doesn't show that they're right.", "quantities": [{"quantity": "the peak stress, in GPa", "methods_and_checks": [{"for": ["tension along [0 0 1]", "tension along [1 0 0]", "tension along [1 1 0]"], "about": "The ideal strength is the first peak of the true stress against the engineering strain, along a path that keeps the cell's periodicity and the symmetry that the load leaves. It is an upper bound for a crystal with no defects, and real ones usually fail far below it. Each functional followed its own path in VASP 6.6.1 (a patched build), but any value of HSE06's is an estimate from a single point. On the cases calculated so far, the main method missed its check against published measurements, most of them taken from abstracts or at second hand: the limit in tension should be at least the strength of the best whiskers, nanowires and sheets, and was 2.4 times that at the median of 31 axes. But it was over 10% below in 5, mostly fcc metals along [1 1 0], whose measurements are themselves doubtful. Over all, the order was right in 84% of the pairs whose measurements differ by over 30%. "}, {"for": ["shear on (0 0 1) along [0 1 0]", "shear on (0 0 1) along [1 1 0]", "shear on (0 1 0) along [1 0 0]"], "about": "The ideal strength is the first peak of the true stress against the engineering strain, along a path that keeps the cell's periodicity and the symmetry that the load leaves. It is an upper bound for a crystal with no defects, and real ones usually fail far below it. Each functional followed its own path in VASP 6.6.1 (a patched build), but any value of HSE06's is an estimate from a single point. On the cases calculated so far, the main method missed its check against published measurements, most of them taken from abstracts or at second hand: a crystal's lowest limit in shear differed from the stress at an indenter's first pop-in by 38% (1.9 GPa) at the median of 22 crystals, and was the higher in 12, and the order was right in 83% of the pairs whose measurements differ by over 30%. "}], "members": [{"member": "tension along [0 0 1]", "r2SCAN+rVV10": 1.98, "rev-vdW-DF2": 1.67, "optB88-vdW": 1.62}, {"member": "tension along [1 0 0]", "note": "In r²SCAN+rVV10 the path becomes unstable at about 14.1% strain and 5.85 GPa, which is 49% of its highest stress, by a soft phonon at Γ. Beyond that the crystal would leave this path. It may fail there, or turn into a less symmetric form that carries more, which wasn't followed.", "r2SCAN+rVV10": 12.0, "rev-vdW-DF2": 10.4, "optB88-vdW": 10.1, "HSE06": 10.9}, {"member": "tension along [1 1 0]", "note": "In r²SCAN+rVV10 the path becomes unstable at about 9.2% strain and 14.1 GPa, which is 52% of its highest stress, by a long elastic wave that runs along about (0, -1, 0) in x, y and z and moves the atoms along (0, 0, 1). Beyond that the crystal would leave this path. It may fail there, or turn into a less symmetric form that carries more, which wasn't followed. In rev-vdW-DF2 the structure changes abruptly, or the stress dips, just past 25.0% strain and 22.5 GPa, so its highest stress may be another form's. In optB88-vdW the structure changes abruptly, or the stress dips, just past 42.5% strain and 33.5 GPa, so its highest stress may be another form's. The functionals peak at very different strains, so they may not fail in the same way.", "r2SCAN+rVV10": 27.1, "rev-vdW-DF2": 39.0, "optB88-vdW": 38.2, "HSE06": 30.3}, {"member": "shear on (0 0 1) along [0 1 0]", "r2SCAN+rVV10": 3.15, "rev-vdW-DF2": 2.36, "optB88-vdW": 2.15}, {"member": "shear on (0 0 1) along [1 1 0]", "r2SCAN+rVV10": 4.27, "rev-vdW-DF2": 3.13, "optB88-vdW": 2.9}, {"member": "shear on (0 1 0) along [1 0 0]", "note": "In r²SCAN+rVV10 the path becomes unstable at very roughly 17.9% strain and 10.7 GPa, which is 88% of its highest stress, by a long elastic wave that runs along about (-0.4, 0, 0.9) in x, y and z and moves the atoms along (0, -1, 0), or else by a phonon at Γ, which is imaginary in the same test. The tests place it only between 10.6 and 11.3 GPa. Beyond that the crystal would leave this path. It may fail there, or turn into a less symmetric form that carries more, which wasn't followed.", "r2SCAN+rVV10": 12.2, "rev-vdW-DF2": 10.6, "optB88-vdW": 10.5, "HSE06": 12.6}], "agreement": {"margin": 0.2, "all methods": {"on_each_member's_sign": {"agree": 6, "disagree": 0}, "on_each_pair's_order": {"agree": 14, "disagree": 0, "too_close_to_tell": 1}}, "rev-vdW-DF2 against r2SCAN+rVV10": {"on_each_member's_sign": {"agree": 6, "disagree": 0}, "on_each_pair's_order": {"agree": 14, "disagree": 0, "too_close_to_tell": 1}, "mean_difference": 1.08, "mean_absolute_difference_as_percent_of_the_mean_size": 28.6, "mean_absolute_difference_in_changes_between_members_as_percent_of_their_mean_size": 44.7}, "optB88-vdW against r2SCAN+rVV10": {"on_each_member's_sign": {"agree": 6, "disagree": 0}, "on_each_pair's_order": {"agree": 14, "disagree": 0, "too_close_to_tell": 1}, "mean_difference": 0.795, "mean_absolute_difference_as_percent_of_the_mean_size": 28.7, "mean_absolute_difference_in_changes_between_members_as_percent_of_their_mean_size": 43.2}, "HSE06 against r2SCAN+rVV10": {"on_each_member's_sign": {"agree": 3, "disagree": 0}, "on_each_pair's_order": {"agree": 2, "disagree": 0, "too_close_to_tell": 1}, "mean_difference": 0.833, "mean_absolute_difference_as_percent_of_the_mean_size": 9.2, "mean_absolute_difference_in_changes_between_members_as_percent_of_their_mean_size": 28.5}}}, {"quantity": "the strain at the peak, in per cent", "methods_and_checks": [{"for": ["tension along [0 0 1]", "tension along [1 0 0]", "tension along [1 1 0]"], "about": "The ideal strength is the first peak of the true stress against the engineering strain, along a path that keeps the cell's periodicity and the symmetry that the load leaves. It is an upper bound for a crystal with no defects, and real ones usually fail far below it. Each functional followed its own path in VASP 6.6.1 (a patched build), but any value of HSE06's is an estimate from a single point. On the cases calculated so far, the main method missed its check against published measurements, most of them taken from abstracts or at second hand: the limit in tension should be at least the strength of the best whiskers, nanowires and sheets, and was 2.4 times that at the median of 31 axes. But it was over 10% below in 5, mostly fcc metals along [1 1 0], whose measurements are themselves doubtful. Over all, the order was right in 84% of the pairs whose measurements differ by over 30%. "}, {"for": ["shear on (0 0 1) along [0 1 0]", "shear on (0 0 1) along [1 1 0]", "shear on (0 1 0) along [1 0 0]"], "about": "The ideal strength is the first peak of the true stress against the engineering strain, along a path that keeps the cell's periodicity and the symmetry that the load leaves. It is an upper bound for a crystal with no defects, and real ones usually fail far below it. Each functional followed its own path in VASP 6.6.1 (a patched build), but any value of HSE06's is an estimate from a single point. On the cases calculated so far, the main method missed its check against published measurements, most of them taken from abstracts or at second hand: a crystal's lowest limit in shear differed from the stress at an indenter's first pop-in by 38% (1.9 GPa) at the median of 22 crystals, and was the higher in 12, and the order was right in 83% of the pairs whose measurements differ by over 30%. "}], "members": [{"member": "tension along [0 0 1]", "r2SCAN+rVV10": 13.8, "rev-vdW-DF2": 15.0, "optB88-vdW": 17.5}, {"member": "tension along [1 0 0]", "note": "In r²SCAN+rVV10 the path becomes unstable at about 14.1% strain and 5.85 GPa, which is 49% of its highest stress, by a soft phonon at Γ. Beyond that the crystal would leave this path. It may fail there, or turn into a less symmetric form that carries more, which wasn't followed.", "r2SCAN+rVV10": 35.0, "rev-vdW-DF2": 35.0, "optB88-vdW": 35.0}, {"member": "tension along [1 1 0]", "note": "In r²SCAN+rVV10 the path becomes unstable at about 9.2% strain and 14.1 GPa, which is 52% of its highest stress, by a long elastic wave that runs along about (0, -1, 0) in x, y and z and moves the atoms along (0, 0, 1). Beyond that the crystal would leave this path. It may fail there, or turn into a less symmetric form that carries more, which wasn't followed. In rev-vdW-DF2 the structure changes abruptly, or the stress dips, just past 25.0% strain and 22.5 GPa, so its highest stress may be another form's. In optB88-vdW the structure changes abruptly, or the stress dips, just past 42.5% strain and 33.5 GPa, so its highest stress may be another form's. The functionals peak at very different strains, so they may not fail in the same way.", "r2SCAN+rVV10": 26.3, "rev-vdW-DF2": 55.0, "optB88-vdW": 51.9}, {"member": "shear on (0 0 1) along [0 1 0]", "r2SCAN+rVV10": 14.0, "rev-vdW-DF2": 14.0, "optB88-vdW": 12.2}, {"member": "shear on (0 0 1) along [1 1 0]", "r2SCAN+rVV10": 16.7, "rev-vdW-DF2": 15.7, "optB88-vdW": 15.4}, {"member": "shear on (0 1 0) along [1 0 0]", "note": "In r²SCAN+rVV10 the path becomes unstable at very roughly 17.9% strain and 10.7 GPa, which is 88% of its highest stress, by a long elastic wave that runs along about (-0.4, 0, 0.9) in x, y and z and moves the atoms along (0, -1, 0), or else by a phonon at Γ, which is imaginary in the same test. The tests place it only between 10.6 and 11.3 GPa. Beyond that the crystal would leave this path. It may fail there, or turn into a less symmetric form that carries more, which wasn't followed.", "r2SCAN+rVV10": 31.5, "rev-vdW-DF2": 31.5, "optB88-vdW": 31.5}], "agreement": {"margin": 2.0, "all methods": {"on_each_member's_sign": {"agree": 6, "disagree": 0}, "on_each_pair's_order": {"agree": 10, "disagree": 3, "too_close_to_tell": 2}}, "rev-vdW-DF2 against r2SCAN+rVV10": {"on_each_member's_sign": {"agree": 6, "disagree": 0}, "on_each_pair's_order": {"agree": 10, "disagree": 2, "too_close_to_tell": 3}, "mean_difference": 4.82, "mean_absolute_difference_as_percent_of_the_mean_size": 22.5, "mean_absolute_difference_in_changes_between_members_as_percent_of_their_mean_size": 90.5}, "optB88-vdW against r2SCAN+rVV10": {"on_each_member's_sign": {"agree": 6, "disagree": 0}, "on_each_pair's_order": {"agree": 11, "disagree": 3, "too_close_to_tell": 1}, "mean_difference": 4.37, "mean_absolute_difference_as_percent_of_the_mean_size": 23.6, "mean_absolute_difference_in_changes_between_members_as_percent_of_their_mean_size": 90.4}}}]}